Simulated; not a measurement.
{"formula": "Mg4Pd9Al24", "space_group": "P-1", "property": "Bader charges", "method": {"name": "r²SCAN, with Bader's analysis of the density", "program": "our DFT code", "known_error": "In our tests on over 100 crystals, our DFT code's and VASP's mean charges of an element differed by 0.01 e in the median, and by about 0.3 e at most, in perchlorates, where our DFT code's match a calculation with all the electrons."}, "notes": ["Sites are numbered by element in the order of the structure's list, and are given only where an element's atoms differ by 0.05 e or more.", "A Bader charge is not an oxidation state: in a salt it's usually smaller, and in an alloy it also counts how the atoms share the space.", "Our own script averages the atoms' charges, and gives any maximum of the density on a bond between two like atoms of a non-metal or metalloid to those atoms.", "Electrons between the atoms, as in an electride, count as an atom's unless the density has a maximum there."], "structure": {"cell": {"a": 7.408, "b": 7.395, "c": 13.222, "alpha": 79.41, "beta": 85.18, "gamma": 60.11}, "sites": [["Mg", "2i", -0.0057, 0.2665, 0.2059], ["Mg", "2i", 0.3337, 0.0702, 0.7949], ["Pd", "1a", 0, 0, 0], ["Pd", "2i", 0.012, 0.11, 0.6386], ["Pd", "2i", 0.3259, 0.4546, 0.6357], ["Pd", "2i", 0.331, 0.3323, 0.9967], ["Pd", "2i", 0.3309, 0.2037, 0.3618], ["Al", "2i", -0.0001, 0.1856, 0.4423], ["Al", "2i", 0.001, 0.3518, 0.9467], ["Al", "2i", 0.0058, 0.5576, 0.3261], ["Al", "2i", 0.1194, 0.8174, 0.1835], ["Al", "2i", 0.3311, 0.6881, 0.9483], ["Al", "2i", 0.3312, 0.5214, 0.4387], ["Al", "2i", 0.3344, 0.1466, 0.5581], ["Al", "2i", 0.3327, 0.9858, 0.0551], ["Al", "2i", 0.3322, 0.8829, 0.3254], ["Al", "2i", 0.3319, 0.391, 0.1818], ["Al", "2i", 0.3448, 0.7664, 0.6732], ["Al", "2i", 0.4576, 0.395, 0.8158]], "relaxed_in": "r²SCAN", "starting_structure": "a guess, made by putting other elements into another crystal's structure, and relaxing or resizing it with learned potentials"}, "values": {"mean_charges_e": {"Mg": 1.6, "Pd": -3.88, "Al": 1.19}, "charges_of_unlike_sites_e": {"Pd1": -3.89, "Pd2": -3.89, "Pd3": -3.92, "Pd4": -3.83, "Pd5": -3.86, "Al1": 1.64, "Al2": 1.21, "Al3": 1.3, "Al4": 0.7, "Al5": 1.14, "Al6": 1.47, "Al7": 1.64, "Al8": 1.18, "Al9": 1.31, "Al10": 0.65, "Al11": 1.33, "Al12": 0.67}, "mean_basin_volumes_Å3": {"Mg": 6.6, "Pd": 35.1, "Al": 11.5}}, "ground_state": {"method": "r²SCAN", "program": "our DFT code", "energy_above_hull_meV_per_atom": 3, "magnetic_order": "none"}, "run_times": {"this_property": ["Our DFT code, r²SCAN single point with Bader charges (37 atoms, 168 k-points): 69 s on 16 vCPUs (AMD EPYC)."]}}